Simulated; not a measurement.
{"reaction": "RuHCl3 + SiH4 → RuH2Cl2 + SiH3Cl", "what": "Exchange of ligands in the gas: Cl on Ru changes places with H on the Si of SiH4.", "about": "One reaction of two uncharged molecules in the gas. The first is a precursor for atomic layer or chemical vapour deposition, a fragment of one or the product of its earlier exchanges, and the other a co-reactant, etchant, by-product or radical that it may meet. Such reactions run where doses overlap, and are only analogues of those on a surface. The reaction was listed by rule, so the same pair may react faster in another way, and its molecules may never have been made. Each is taken as a monomer, though some, such as BH3 and many of Al's, dimerise. Formulas show which atoms are joined, and no multiple bonds.", "method": {"program": "PySCF 2.15.1, in Gaussian basis sets with density fitting. Elements beyond Kr have scalar-relativistic core potentials, and lighter ones no relativity.", "search": "The learned potential OrbMol-v2 searched each molecule's shapes, conformers and spins. It sought the path from random guesses with the bonds half made, and by drawing the free molecules together, and followed each saddle down on both sides. Isomers of one complex are taken to interconvert freely.", "structures": "The lowest few forms of each molecule and the lowest path's saddles were relaxed in ωB97X-D3(BJ), in def2-TZVP with def2-SVP on C and H. So were that path's intermediates, and the reactants' complex and the deepest one where the potential binds them by over 34 kJ/mol, in one whole spin. That functional also gave the harmonic vibrations (by finite differences), the dipoles, the Mayer bond orders and the Hirshfeld charges, whose free atoms are spherical, spin-restricted Hartree–Fock ones.", "energies": "Single points on those structures in def2-TZVPD, with no counterpoise correction. ωB97M-V is the main method, and each molecule has the spin that is lowest in it. Open shells are unrestricted, and so is a singlet saddle, pair's complex or molecule with a partly filled d shell, where ωB97X-D3(BJ) finds that lower. Those states were tested for stability only in that functional, from which the others start. The d⁰ molecules of Cr, Ru and Os were tested too, unless a doubt says otherwise, but are taken as open shells only where all four functionals prefer that by 8 kJ/mol or more, since exact exchange favours it. Other singlet molecules are restricted and untested. r²SCAN has no exact exchange, and usually puts barriers too low. Spin–orbit coupling is left out, but for the levels of free O, OH and halogen atoms, which are from separate first-order PBE0 runs in our DFT code.", "CCSD(T)": "On restricted Hartree–Fock orbitals with a frozen core, in def2-TZVPP, plus MP2's change on going to def2-QZVPP. It isn't extrapolated to a complete basis. Transition metals' outer s and p shells, and the d shells of Ga to Br and In to I, are correlated in these valence bases with no counterpoise correction, which overbinds their saddles and complexes (by up to 26 kJ/mol, or 39%, in a few tests in MP2).", "thermal_terms": "Ideal gases at 1 bar, of rigid rotors with unscaled harmonic vibrations, each in one conformer. The entropy of modes under about 100 cm⁻¹ is damped by Grimme's formula. All the methods share these terms.", "rates": "Transition-state theory from the free reactants over each saddle, with Eckart's tunnelling. That is in series with their meeting, as hard spheres 5 Å across, and with the products' parting, by detailed balance with such a meeting (or for a single product, with its falling apart at kT/h). They're forward rates, in the limit of high pressure, with any complex in a steady state. An error of 10 kJ/mol changes one eightfold at 300 °C. The shared entropies' error can be tenfold too, and isn't in the spread."}, "known_errors": ["Against measurements on small molecules, ωB97M-V missed three of our five marks. Its reaction enthalpies are off by 7 kJ/mol on average (8%) in 27 cases with no transition metal, which passed, and by 20 (24%) in 14 with one, which missed. Its 16 rates of abstraction are off threefold on average, which passed. Its 12 other rates are off twentyfold, and their changes between like cases by 106%, which missed. The worst are its only two of transition metals: Ti(NMe2)4 with NH3 is ten million times too slow, for no known reason, and Fe(CO)4 with H2, which changes spin, 20,000 times too fast. Its 20 activation energies are off by 7 kJ/mol (42%), which missed. In that order CCSD(T), which lacks that Ti case, is off by 6%, 16%, elevenfold, eightfold and 21%. Four more cases have no calculated rate. Nearly all the rates are of silanes and germanes, and none is of Mo, W, Ru, Rh or Ir, nor of an exchange between centres, a silylation, an addition to an oxo or a transfer of O.", "In 47 random cases with a rate, most of them small, a separate search from other random starts gave one over ten times higher in 1 (2%), by 300,000 times, and over ten times lower in 2.", "DFT refines only the potential's lowest saddle for a stage, unless that fails. "], "molecules": {"RuHCl3": {"spin": "singlet", "other_spins_over_it_kJ_mol": {"triplet": {"ωB97M-V": 3.0, "PW6B95-D3(BJ)": 1.9, "PBE0-D3(BJ)": -4.0, "r²SCAN-D4": -6.3}}, "reacting_bonds": ["Ru–Cl 2.16 Å, order 1.07"], "charges_e": ["Ru +0.44"], "dipole_D": 0.09, "symmetry_number": 3}, "SiH4": {"spin": "singlet", "reacting_bonds": ["Si–H 1.48 Å, order 0.96"], "charges_e": ["Si +0.29"], "dipole_D": 0.0, "symmetry_number": 12}, "RuH2Cl2": {"spin": "triplet", "other_spins_over_it_kJ_mol": {"singlet, as one determinant that mixes spins (⟨S²⟩ is 1.00 in ωB97M-V), so the pure spin's gap can be twice this": {"ωB97M-V": 35.6, "PW6B95-D3(BJ)": 31.1, "PBE0-D3(BJ)": 32.4, "r²SCAN-D4": 34.7}}, "reacting_bonds": ["Ru–H 1.54 Å, order 0.95"], "charges_e": ["Ru +0.44"], "dipole_D": 0.47, "symmetry_number": 2}, "SiH3Cl": {"spin": "singlet", "reacting_bonds": ["Si–Cl 2.05 Å, order 1.13"], "charges_e": ["Si +0.34"], "dipole_D": 1.34, "symmetry_number": 3}}, "reaction_enthalpy_at_298_K_kJ_mol": {"ωB97M-V": -87.0, "PW6B95-D3(BJ)": -75.6, "PBE0-D3(BJ)": -84.9, "r²SCAN-D4": -79.2, "CCSD(T)": -82.8, "range": "11.4 kJ/mol, 14% of their mean size", "signs": "agree"}, "of_which_zero_point_kJ_mol": 0.5, "reaction_entropy_at_298_K_J_mol_K": 27.4, "ωB97M-V_reaction_free_energy_at_1_bar_kJ_mol": {"100 °C": -97.4, "200 °C": -100.5, "300 °C": -103.7, "400 °C": -106.9}, "paths": [{"whole_spin": "singlet", "tries": 240, "path": "The lowest found. A lower one may exist.", "stages": [{"saddle_between": "the reactants' complex and the products' complex, by descents in DFT", "imaginary_mode_cm-1": "164i", "enthalpy_over_the_free_reactants_at_298_K_kJ_mol": {"ωB97M-V": 11.4, "PW6B95-D3(BJ)": 4.1, "PBE0-D3(BJ)": -4.5, "r²SCAN-D4": -10.6, "CCSD(T)": 3.9, "range": "22.0 kJ/mol, of values near zero", "signs": "differ"}, "of_which_zero_point_kJ_mol": 8.2, "entropy_at_298_K_J_mol_K": -149.2, "parting": ["Ru–Cl 2.39 Å, order 0.69", "Si–H 1.97 Å, order 0.19"], "forming": ["Ru–H 1.58 Å, order 0.74", "Si–Cl 2.41 Å, order 0.51"], "other_bonds_between_the_two": ["Ru–Si 2.52 Å, order 0.58", "H–Si 2.12 Å, order 0.12"], "charge_on_the_first_reactants_atoms_e": -0.01, "spin_on_them": 0.01, "structure_Å": "Ru 0.00 0.00 0.00; Cl -2.08 -0.25 0.72; Cl 1.53 -0.96 1.24; Cl -1.08 1.19 -1.77; H 0.50 1.40 0.40; Si 1.31 1.49 -1.56; H 2.61 1.20 -0.90; H 1.07 2.93 -1.38; H 0.82 -0.40 -1.29; H 1.46 1.07 -2.97"}], "lowest_complexes_found": [{"what": "the products' complex", "enthalpy_over_the_free_reactants_at_298_K_kJ_mol": {"ωB97M-V": -144.2, "PW6B95-D3(BJ)": -129.1, "PBE0-D3(BJ)": -144.3, "r²SCAN-D4": -135.2, "range": "15.2 kJ/mol, 11% of their mean size", "signs": "agree"}, "entropy_at_298_K_J_mol_K": -149.2, "parting": ["Ru–Cl 3.70 Å, order 0.04", "Si–H 2.72 Å, order 0.00"], "forming": ["Ru–H 1.58 Å, order 0.61", "Si–Cl 2.02 Å, order 1.25"], "other_bonds_between_the_two": ["Ru–Si 2.18 Å, order 1.02", "Ru–H 1.74 Å, order 0.40", "Ru–H 1.74 Å, order 0.40", "H–H 1.03 Å, order 0.36"], "charge_on_the_first_reactants_atoms_e": -0.28}]}, {"whole_spin": "triplet", "tries": 240, "path": "None was found, which doesn't show that the reaction is slow."}], "rates": {"whole_spin": "singlet", "caution": "Some of these results are doubtful; see the notes after them.", "°C": [100, 200, 300, 400], "log10_rate_constant_cm3_per_molecule_and_s": {"ωB97M-V": [-15.8, -15.3, -14.9, -14.6], "PW6B95-D3(BJ)": [-14.8, -14.5, -14.2, -14.0], "PBE0-D3(BJ)": [-13.6, -13.5, -13.4, -13.4], "r²SCAN-D4": [-12.7, -12.8, -12.9, -12.9], "CCSD(T)": [-14.7, -14.4, -14.2, -14.0], "range": [3.1, 2.5, 2.0, 1.7]}, "ωB97M-V_log10_chance_per_collision": [-6.4, -5.9, -5.6, -5.3], "ωB97M-V_limited_at_300_°C_by": "a saddle", "ωB97M-V_tunnelling_factor_at_the_highest_saddle": [1.0, 1.0, 1.0, 1.0], "notes_on_the_results": {"caution": ["The triplet path has no rate, and may lie lower, so the real rate may be far higher than the one given."]}}, "doubts": ["Some of these results are doubtful; see the notes after them."], "notes_on_the_results": {"doubts": ["RuHCl3 is lower as a triplet in PBE0-D3(BJ) (4 kJ/mol) and r²SCAN-D4 (6 kJ/mol), but every method's values are for the singlet.", "The singlet saddle mixes spins (⟨S²⟩ is 0.28 in ωB97M-V, for 0), so one determinant describes it poorly, and nothing was projected out.", "The rate is the singlet path's, which the products in their lowest spins can reach only by a change of spin. That crossing wasn't calculated, and can make it far slower, unless they can first form in that spin at little cost.", "The triplet path has no rate, and may lie lower, so the real rate may be far higher than the one given."]}, "run_times": ["search over shapes, conformers and spins, with the learned potential OrbMol-v2, 4 runs (5 atoms): 12 to 26 s each on 4 vCPUs (AMD EPYC, Intel Xeon).", "ωB97X-D3(BJ) relaxations and vibrations, and single points in four functionals, in PySCF, 2 runs (5 atoms): 1,188 to 2,444 s each on 16 vCPUs (AMD EPYC).", "ωB97X-D3(BJ) relaxations and vibrations, and single points in four functionals, in PySCF, 2 runs (5 atoms): 24 to 37 s each on 4 vCPUs (AMD EPYC).", "search for a reaction's path, with the learned potential OrbMol-v2, 4 runs (10 atoms): 299 to 554 s each on 16 vCPUs (AMD EPYC).", "ωB97X-D3(BJ) saddle search and vibrations, and single points in four functionals, in PySCF (10 atoms): 3,250 s on 8 vCPUs (AMD EPYC).", "ωB97X-D3(BJ) relaxation of a complex, its vibrations, and single points in four functionals, in PySCF (10 atoms): 650 s on 8 vCPUs (AMD EPYC).", "CCSD(T) in a triple-zeta basis, and MP2 in that and a quadruple-zeta one, in PySCF (10 atoms): 1,871 s on 16 vCPUs (AMD EPYC).", "CCSD(T) in a triple-zeta basis, and MP2 in that and a quadruple-zeta one, in PySCF, 2 runs (5 atoms): 322 to 547 s each on 8 vCPUs (AMD EPYC).", "CCSD(T) in a triple-zeta basis, and MP2 in that and a quadruple-zeta one, in PySCF, 2 runs (5 atoms): 24 to 38 s each on 4 vCPUs (AMD EPYC)."]}